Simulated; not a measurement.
{"formula": "FrNpSe2", "space_group": "P6_3/mmc", "property": "Bader charges", "method": {"name": "r²SCAN+rVV10, with Bader's analysis of the density", "program": "our DFT code", "known_error": "In our tests on over 100 crystals, our DFT code's and VASP's mean charges of an element differed by 0.01 e in the median, and by about 0.3 e at most, in perchlorates, where our DFT code's match a calculation with all the electrons."}, "notes": ["A Bader charge is not an oxidation state: in a salt it's usually smaller, and in an alloy it also counts how the atoms share the space.", "Our own script averages the atoms' charges, and gives any maximum of the density on a bond between two like atoms of a non-metal or metalloid to those atoms.", "The values leave out spin–orbit coupling.", "The remaining notes are on the crystal's structure and ground state.", "Nearly all the compounds of Fr from which the hull is built are copies of like elements' compounds, so a missing competing phase is likelier than usual.", "A partly filled 5f shell has several states in r²SCAN, and a calculation can end in one that is up to 0.1 eV per atom above the lowest, with another gap and another ranking of the magnetic orders.", "The ground state's moments on neptunium are the spins alone, without the orbital moments that spin–orbit coupling brings. The real moments on neptunium, and their order, may be quite different, or they may vanish.", "r²SCAN puts the filled 5f levels of neptunium too high and the empty ones too low, so the real gap may be much wider than r²SCAN's.", "The ground state's two gaps alone don't show whether spin–orbit coupling has inverted the bands.", "With spin–orbit coupling a gap in r²SCAN+rVV10 is usually too narrow, unless the bands are inverted, so it needn't be nearer the real one than the gap without.", "r²SCAN+rVV10 can choose the wrong magnetic order, or give one to a crystal that really has none."], "caution": "The crystal's structure or ground state is in some doubt; see the notes after the results.", "values": {"mean_charges_e": {"Fr": 0.77, "Np": 1.8, "Se": -1.29}, "mean_basin_volumes_Å3": {"Fr": 41.7, "Np": 22.7, "Se": 37.3}}, "structure": {"cell": {"a": 4.349, "c": 16.968}, "sites": [["Fr", "2c", "1/3", "2/3", 0.25], ["Np", "2a", 0, 0, 0], ["Se", "4f", "1/3", "2/3", 0.5933]], "relaxed_in": "r²SCAN+rVV10", "starting_structure": "a guess, made by putting other elements into another crystal's structure, with its cell estimated from like compounds, by learned potentials and a fit to DFT's volumes"}, "ground_state": {"method": "r²SCAN+rVV10", "program": "our DFT code", "energy_above_hull_meV_per_atom": 0, "magnetic_order": "antiferromagnetic"}, "notes_on_the_results": {"notes": ["The remaining notes are on the crystal's structure and ground state.", "A distortion to a lower symmetry shifts atoms by up to 0.01 Å, which is averaged out in the structure that is given."]}, "run_times": {"this_property": ["Our DFT code, r²SCAN+rVV10 single point with Bader charges (8 atoms, 324 k-points, spin-polarised): 2.4 min on 16 vCPUs (Intel Xeon)."]}}